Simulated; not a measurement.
{"formula": "Mn4Pt15Sn", "space_group": "P4/mmm", "property": "plasma frequency and Fermi velocity", "method": {"name": "r²SCAN", "program": "The DFT code and BoltzTraP2 26.3.1", "known_error": "In our tests on 28 metals, its plasma frequencies missed the measured ones by 13% in the median and were mostly too high, most of all in the magnets Fe and FeSn, at 1.7 and 2.6 times the measured."}, "notes": ["BoltzTraP2 interpolated the bands from 3125 irreducible k-points. The sums over the Fermi surface are at 300 K, without spin–orbit coupling. The plasma frequency is Drude's, unscreened. All electrons are taken to have one mean free path λ, which isn't calculated. Correlations that make electrons heavier are left out.", "These are the figures of the magnetic order that is given, and can change much with that order.", "The remaining notes are on the crystal's structure and ground state.", "r²SCAN can give a metal moments that are too large, or that the real one lacks, and can choose the wrong order."], "caution": "The crystal's structure or ground state is in some doubt; see the notes after the results.", "values": {"plasma_frequency_eV": 4.01, "rms_fermi_velocity_1e5_m_per_s": 3.69, "resistivity_times_mean_free_path_1e-16_ohm_m2": 12.9, "lowest_plasma_frequency_eV": 3.21, "highest_plasma_frequency_eV": 4.35, "resistivity_times_mean_free_path_along_best_axis_1e-16_ohm_m2": 11.2, "resistivity_times_mean_free_path_along_worst_axis_1e-16_ohm_m2": 18.9, "spin_polarisation_of_current_percent": 22}, "structure": {"cell": {"a": 3.932, "c": 19.696}, "sites": [["Mn", "2g", 0, 0, 0.2044], ["Mn", "2g", 0, 0, 0.4014], ["Pt", "1c", 0.5, 0.5, 0], ["Pt", "2e", 0, 0.5, 0.5], ["Pt", "2h", 0.5, 0.5, 0.2037], ["Pt", "2h", 0.5, 0.5, 0.4014], ["Pt", "4i", 0, 0.5, 0.1054], ["Pt", "4i", 0, 0.5, 0.3028], ["Sn", "1a", 0, 0, 0]], "relaxed_in": "r²SCAN", "starting_structure": "a guess, made by putting other elements into another crystal's structure, and relaxing or resizing it with learned potentials"}, "ground_state": {"method": "r²SCAN", "program": "dft", "energy_above_hull_meV_per_atom": 6, "magnetic_order": "ferromagnetic", "kind_of_order_is_decided_in_this_method": false}, "notes_on_the_results": {"notes": ["The plasma frequency is 4.35 eV in the ab plane and 3.21 along c, with a root mean square of 4.01.", "The resistivity times λ is 11.2 × 10⁻¹⁶ Ω m² in the ab plane and 18.9 along c, with a harmonic mean of 12.9.", "The mean plasma frequency is 3.13 eV for the majority spin and 2.51 eV for the minority spin, which add in squares. In these sums the two spins have 0.42 and 0.27 states per eV and atom, with root-mean-square velocities of 3.69 and 3.70 × 10⁵ m/s. With one relaxation time, the current's spin polarisation is 22%, in favour of the majority spin.", "The remaining notes are on the crystal's structure and ground state.", "The magnetic order is undecided, since the lowest states are too close to rank with confidence."]}, "run_times": {"this_property": ["r²SCAN single point with band energies, 37 runs (20 atoms, 784 k-points, spin-polarised): from 96 s (bands at 44 k-points) to 5.1 min (bands at 208 k-points) on 16 vCPUs (Intel Xeon), summing to 1.8 h.", "BoltzTraP2, band interpolation and Boltzmann transport, 6 runs (20 atoms, 29 bands): from 7 s (44 irreducible k-points) to 2.4 min (3,125 irreducible k-points) on 4 vCPUs (AMD EPYC), summing to 3.5 min.", "Together these used 29 vCPU-hours."]}}